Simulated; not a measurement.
{"formula": "AgGa2", "space_group": "I4/mcm", "property": "Bader charges", "method": {"name": "r²SCAN, with Bader's analysis of the density", "program": "our DFT code", "known_error": "In our tests on over 100 crystals, our DFT code's and VASP's mean charges of an element differed by 0.01 e in the median, and by about 0.3 e at most, in perchlorates, where our DFT code's match a calculation with all the electrons."}, "notes": ["A Bader charge is not an oxidation state: in a salt it's usually smaller, and in an alloy it also counts how the atoms share the space.", "Our own script averages the atoms' charges, and gives any maximum of the density on a bond between two like atoms of a non-metal or metalloid to those atoms.", "Electrons between the atoms, as in an electride, count as an atom's unless the density has a maximum there."], "values": {"mean_charges_e": {"Ag": -0.4, "Ga": 0.2}, "mean_basin_volumes_Å3": {"Ag": 18.7, "Ga": 17.7}}, "structure": {"cell": {"a": 6.319, "c": 5.41}, "sites": [["Ag", "4a", 0, 0, 0.25], ["Ga", "8h", 0.1441, 0.6441, 0]], "relaxed_in": "r²SCAN", "starting_structure": "a guess, made by putting other elements into another crystal's structure, and relaxing or resizing it with learned potentials"}, "ground_state": {"method": "r²SCAN", "program": "our DFT code", "energy_above_hull_meV_per_atom": 114, "magnetic_order": "none"}, "notes_on_the_results": {"notes": ["The remaining notes are on the crystal's structure and ground state.", "Another structure of this formula, one built by analogy with a form of CuGa₂, in space group P4/mmm, lies 60 meV per atom below the crystal."]}, "run_times": {"this_property": ["Our DFT code, r²SCAN single point with Bader charges (6 atoms, 768 k-points): 20 s on 4 vCPUs (Intel Xeon)."]}}